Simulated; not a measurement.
{"series": "Local modes of N_O(+2) across hosts", "what_changes": "the host", "about": "These values are gathered from the members' own records, and the series may have further members that aren't given here. A pair of members is compared in the methods that have both. The methods disagree on it if two put it in opposite orders, each by more than any stated margin, and it's otherwise too close to tell if one is within that margin. Signs are counted likewise. A percentage is null where the mean size is within the margin. Agreement between methods doesn't show that they're right.", "quantities": [{"quantity": "the harmonic wavenumber of the highest local vibrational mode of the defect's light atoms and their neighbours, in cm⁻¹", "methods_and_checks": ["Plane-wave PAW DFT in VASP, by finite displacements, in cells of 64 to 224 sites. Each method relaxes the defect itself, on one fixed lattice. A mode counts as local only outside the host's phonon bands, so a defect with none may still vibrate faster than one whose mode lies in a gap between them. Another method's value is for the mode that is highest in r²SCAN, though it may not be that method's own highest. It's r²SCAN's value times their ratio, which may be from a smaller cell or fewer k-points. A small v is a vacancy. For modes of heavier atoms, r²SCAN passed a check against 45 measured lines in semiconductors, with none in an oxide. It found no mode for one. Its harmonic values of the rest were 2.0% off on average and 9% at worst, and its changes between defects in one host were 8% off, with the right sign in 269 of the 270 that were over 3%. HSE06 was about 2% off, and PBEsol and RPBE 3 to 4% too low."], "members": [{"member": "Hf₀.₅Zr₀.₅O₂ in hafnia's polar orthorhombic form, with Hf and Zr in alternate (001) planes", "note": "In r²SCAN it lies 23% above the host's phonon bands. The light atom with the largest share is N (53%), which is nearest to O at 1.40 Å and Hf at 2.10 Å.", "r²SCAN": 965.0, "HSE06": 1051.0, "PBEsol": 985.0, "RPBE": 942.0}, {"member": "bixbyite In₂O₃", "note": "In r²SCAN it lies 53% above the host's phonon bands. The light atom with the largest share is N (54%), which is nearest to O at 1.41 Å and In at 2.28 Å.", "r²SCAN": 958.0, "HSE06": 1063.0, "PBEsol": 966.0, "RPBE": 933.0}, {"member": "bixbyite Sc₂O₃", "note": "In r²SCAN it lies 48% above the host's phonon bands. The light atom with the largest share is N (55%), which is nearest to O at 1.38 Å and Sc at 2.11 Å.", "r²SCAN": 1038.0, "HSE06": 1120.0, "PBEsol": 1059.0, "RPBE": 1027.0}, {"member": "bixbyite Y₂O₃", "note": "In r²SCAN it lies 64% above the host's phonon bands. The light atom with the largest share is N (55%), which is nearest to O at 1.39 Å and Y at 2.30 Å.", "r²SCAN": 1015.0, "HSE06": 1095.0, "PBEsol": 1034.0, "RPBE": 997.0}, {"member": "monoclinic HfO₂", "note": "In r²SCAN it lies 18% above the host's phonon bands. The light atom with the largest share is N (56%), which is nearest to O at 1.40 Å and Hf at 2.14 Å.", "r²SCAN": 966.0, "HSE06": 1046.0, "PBEsol": 983.0, "RPBE": 950.0}, {"member": "monoclinic ZrO₂", "note": "In r²SCAN it lies 24% above the host's phonon bands. The light atom with the largest share is N (55%), which is nearest to O at 1.39 Å and Zr at 2.16 Å.", "r²SCAN": 997.0, "HSE06": 1067.0, "PBEsol": 1013.0, "RPBE": 980.0}, {"member": "polar orthorhombic HfO₂", "note": "In r²SCAN it lies 21% above the host's phonon bands. The light atom with the largest share is N (54%), which is nearest to O at 1.41 Å and Hf at 2.10 Å.", "r²SCAN": 951.0, "HSE06": 1040.0, "PBEsol": 970.0, "RPBE": 928.0}, {"member": "α-Al₂O₃", "note": "In r²SCAN no such mode was found."}, {"member": "β-Ga₂O₃", "note": "In r²SCAN it lies 33% above the host's phonon bands. The light atom with the largest share is N (56%), which is nearest to O at 1.37 Å and Ga at 1.95 Å.", "r²SCAN": 1076.0, "HSE06": 1175.0, "PBEsol": 1105.0, "RPBE": 1061.0}, {"member": "θ-Al₂O₃", "note": "In r²SCAN it lies 8% above the host's phonon bands. The light atom with the largest share is N (55%), which is nearest to O at 1.40 Å and Al at 1.90 Å.", "r²SCAN": 1031.0, "HSE06": 1127.0, "PBEsol": 1055.0, "RPBE": 1009.0}], "agreement": {"margin": 10.0, "all methods": {"on_each_member's_sign": {"agree": 9, "disagree": 0}, "on_each_pair's_order": {"agree": 29, "disagree": 2, "too_close_to_tell": 5}}, "HSE06 against r²SCAN": {"on_each_member's_sign": {"agree": 9, "disagree": 0}, "on_each_pair's_order": {"agree": 29, "disagree": 0, "too_close_to_tell": 7}, "mean_difference": 87.4, "mean_absolute_difference_as_percent_of_the_mean_size": 8.7, "mean_absolute_difference_in_changes_between_members_as_percent_of_their_mean_size": 25.6}, "PBEsol against r²SCAN": {"on_each_member's_sign": {"agree": 9, "disagree": 0}, "on_each_pair's_order": {"agree": 31, "disagree": 0, "too_close_to_tell": 5}, "mean_difference": 19.2, "mean_absolute_difference_as_percent_of_the_mean_size": 1.9, "mean_absolute_difference_in_changes_between_members_as_percent_of_their_mean_size": 12.7}, "RPBE against r²SCAN": {"on_each_member's_sign": {"agree": 9, "disagree": 0}, "on_each_pair's_order": {"agree": 31, "disagree": 0, "too_close_to_tell": 5}, "mean_difference": -18.9, "mean_absolute_difference_as_percent_of_the_mean_size": 1.9, "mean_absolute_difference_in_changes_between_members_as_percent_of_their_mean_size": 10.7}}}]}